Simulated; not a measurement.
{"formula": "Sr2BiPoO6", "space_group": "P2_1/c", "property": "orbital make-up of the electronic states", "method": {"name": "r²SCAN, with Löwdin's projections of the states", "program": "our DFT code", "known_error": "In our tests on 61 crystals, our DFT code and VASP agreed within 0.05 eV on a centre and 1 point on a share nine times in ten, but another choice of orbitals often changes a share by 10 to 60% of itself, and typically moves a centre by 0.1 eV, or by 0.3 for an early metal's d and 0.7 for a metal's p."}, "notes": ["Our DFT code projects the states on free atoms' orbitals, made orthogonal by Löwdin's method, and our own script averages over energy, so counts and shares are approximate.", "A shell's centre is the mean energy of the middle 80% of its filled states, over all its element's atoms, and its marks are the means around their 10% and 90% points. Its count includes its share of the bonds, so a formally empty shell has one too.", "What a shell has below the lowest energy that is counted, as in the 2s bands of N, O and F, is left out, so its count can be short.", "Energies are from the Fermi level, and states are counted down to −12 eV, or −17 for Bi 6s. A shell may have gaps between its marks, so its centre is a mean and needn't be a level. Weight in a distant band can pull a mark far out, and the centre too.", "Densities of states are of both spins, and are converged to about 5%, except beside narrow peaks and in dips. Those at the Fermi level are averaged over about 0.1 eV, so beside a steep edge they take in its tail.", "The rest of the states lies in shells that aren't named, such as most elements' outer s, or in no orbital, as between the atoms. Most metals' empty p shells aren't projected on, so their neighbours' counts and shares take in part of that weight.", "The empty d shell of Sr is projected on for the shares, and not for the counts.", "The d shell of Sr is wide enough to take in part of the neighbours' states, so its weight at the Fermi level can be too high.", "These states are calculated without spin–orbit coupling, which would split Bi 6p and Po 6p.", "The remaining notes are on the crystal's structure and ground state.", "Rough estimates, from structures that learned potentials relaxed, put some other structures of this formula higher, and DFT didn't calculate them.", "Nearly all the compounds of Po from which the hull is built are copies of like elements' compounds, so a missing competing phase is likelier than usual."], "values": {"filled_shells": {"Bi 6s": {"electrons_per_atom": 1.6, "centre_eV": -8.67, "lower_mark_eV": -11.2, "upper_mark_eV": -0.7}, "Bi 6p": {"electrons_per_atom": 1.2, "centre_eV": -4.72, "lower_mark_eV": -6.1, "upper_mark_eV": -2.8}, "Po 6p": {"electrons_per_atom": 1.6, "centre_eV": -5.4, "lower_mark_eV": -6.5, "upper_mark_eV": -3.3}, "O 2p": {"electrons_per_atom": 5.1, "centre_eV": -3.02, "lower_mark_eV": -5.3, "upper_mark_eV": -1.8}}, "states_at_the_fermi_level_per_eV_per_atom": 0.15, "mean_states_per_eV_per_atom_in_ranges_from_the_fermi_level": {"−1.5 to 0 eV": 0.2, "−0.3 to 0 eV": 0.19, "0 to 0.3 eV": 0.14, "0 to 1.5 eV": 0.066}, "shares_at_the_fermi_level_percent": {"O 2p": 64, "Bi 6s": 15, "Po 6p": 4, "Bi 6p": 3, "Sr 4d": 2, "the rest": 12}, "states_at_the_fermi_level_per_eV_per_atom_of_its_element": {"Sr 4d": 0.012, "Bi 6s": 0.23, "Bi 6p": 0.04, "Po 6p": 0.058, "O 2p": 0.16}}, "structure": {"cell": {"a": 5.963, "b": 6.166, "c": 10.413, "beta": 124.9}, "sites": [["Sr", "4e", 0.2357, 0.0506, 0.7496], ["Bi", "2a", 0, 0, 0], ["Po", "2d", 0.5, 0, 0.5], ["O", "4e", 0.1509, 0.1987, 0.4464], ["O", "4e", 0.2486, 0.7075, 0.4439], ["O", "4e", 0.3585, 0.0416, 0.2546]], "relaxed_in": "r²SCAN", "starting_structure": "a guess, made by putting other elements into another crystal's structure, with its cell estimated from like compounds, by learned potentials and a fit to DFT's volumes"}, "ground_state": {"method": "r²SCAN", "program": "our DFT code", "energy_above_hull_meV_per_atom": 22, "magnetic_order": "none"}, "notes_on_the_results": {"notes": ["Within 1.5 eV of the Fermi level the density of states, per eV and atom and averaged over about 0.1 eV, is highest (0.24) at −0.65 eV. It stays above half of that from −1.43 to +0.33 eV. Within 1.5 eV of the Fermi level it is lowest (0.007) at the upper end of that range."]}, "run_times": {"this_property": ["Our DFT code, r²SCAN single point with density of states, 2 runs (20 atoms, 144 k-points, 968-point k-mesh for the density of states): 43 to 44 s each on 16 vCPUs (AMD EPYC).", "Of these, the runs added for the analysis of the shells (methods run: r²SCAN) used 11 vCPU-minutes.", "Of these, the runs added for the analysis of the Fermi level (methods run: r²SCAN) used 12 vCPU-minutes.", "A calculation may also rest on runs that weren't added for it."]}}